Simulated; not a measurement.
{"formula": "Rh2AuSi4", "space_group": "R-3m", "property": "plasma frequency and Fermi velocity", "method": {"name": "r²SCAN", "program": "The DFT code and BoltzTraP2 26.3.1", "known_error": "In our tests on 28 metals, its plasma frequencies missed the measured ones by 13% in the median and were mostly too high, most of all in the magnets Fe and FeSn, at 1.7 and 2.6 times the measured."}, "notes": ["BoltzTraP2 interpolated the bands from 264 irreducible k-points. The sums over the Fermi surface are at 300 K, without spin–orbit coupling. The plasma frequency is Drude's, unscreened. All electrons are taken to have one mean free path λ, which isn't calculated. Correlations that make electrons heavier are left out."], "values": {"plasma_frequency_eV": 6.34, "rms_fermi_velocity_1e5_m_per_s": 8.68, "resistivity_times_mean_free_path_1e-16_ohm_m2": 10.9, "lowest_plasma_frequency_eV": 4.35, "highest_plasma_frequency_eV": 7.12, "resistivity_times_mean_free_path_along_best_axis_1e-16_ohm_m2": 8.71, "resistivity_times_mean_free_path_along_worst_axis_1e-16_ohm_m2": 21.5}, "structure": {"cell": {"a": 3.811, "c": 26.169}, "sites": [["Rh", "6c", 0, 0, 0.1018], ["Au", "3a", 0, 0, 0], ["Si", "6c", 0, 0, 0.1939], ["Si", "6c", 0, 0, 0.3927]], "relaxed_in": "r²SCAN", "starting_structure": "a guess, made by putting other elements into a known structure and scaling its cell"}, "ground_state": {"method": "r²SCAN", "program": "dft", "energy_above_hull_meV_per_atom": 112, "magnetic_order": "none"}, "notes_on_the_results": {"notes": ["The plasma frequency is 7.12 eV in the ab plane and 4.35 along c, with a root mean square of 6.34. On their own k-mesh, these sums have 0.32 states per eV and atom at the Fermi level.", "The resistivity times λ is 8.71 × 10⁻¹⁶ Ω m² in the ab plane and 21.5 along c, with a harmonic mean of 10.9."]}, "run_times": {"this_property": ["r²SCAN single point with band energies (7 atoms, 400 k-points, bands at 80 k-points): 10 s on 4 vCPUs (AMD EPYC).", "r²SCAN single point with band energies, 2 runs (7 atoms, 400 k-points): 8 s (bands at 264 k-points) and 11 s (bands at 320 k-points) on 16 vCPUs (AMD EPYC).", "BoltzTraP2, band interpolation and Boltzmann transport, 2 runs (7 atoms, 6 bands): 12 s (264 irreducible k-points) and 13 s (80 irreducible k-points) on 4 vCPUs (AMD EPYC).", "Together these used 7.4 vCPU-minutes."]}}